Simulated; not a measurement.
{"material": "Fm-3m VN(100) on Cmcm Sr₃Sn₂O₇(100)", "family": "metals on semiconductors and insulators", "design": {"substrate": "Sr3Sn2O7", "film": "VN", "fit": 1}, "method": "One abrupt interface between two stoichiometric slabs in vacuum, at 0 K, with the film strained to the substrate. Indices are on the axes of each space group's standard setting. Each crystal was relaxed beforehand in r²SCAN+rVV10 in VASP. The learned potential PET-MAD ranked its faces and endings, and with D3 chose the arrangement, and but for magnetic metals and some other magnets set the film's thinning and inner displacements and each slab's far face, which DFT holds as they are. r²SCAN+rVV10 in our DFT code (PAW, 480 eV, dipole correction) relaxed up to 6 Å on each side of the interface, and the same atoms of each slab alone, for up to three pairs of endings. The values are those of the pair with the highest work of separation less the cost of its two cuts, which is the potential's less what the bare slabs gain in DFT. Band edges are those of the unstrained bulk crystals in HSE06, plus any spin–orbit shift from r²SCAN in VASP, lined up by the atoms' potentials in each slab's middle, and followed to the interface along any field there.", "check_against_measurements": {"summary": "The barriers were compared with published measurements on 249 pairs, whatever face was measured and with a pair's two barriers related by its measured gap, and were 0.45 eV off for electrons and 0.53 for holes (root mean square), with the largest misses on wide gaps. Their differences between two substrates under one metal beat predicting none, though for electrons only narrowly without the gaps of over 5 eV, but those between two metals on one substrate didn't: they were 0.44 eV off against 0.38, though 70% of those measured at 0.2 eV or more had the right sign. The works were compared with those of 62 pairs, mostly from liquid drops on ceramics or glass and then raised by 28% (the median by which the solid metals' calculated surface energies exceed their liquids' measured surface tensions), and were 0.76 J/m² too high on average, most of all on nitrides, SiC and diamond, and their differences were worse than predicting none (1.04 against 0.54 J/m²). The dipole is unchecked. Where two metals' barriers were calculated to differ by 0.65 eV or more, the measured difference was typically a third of that, so a ranking of metals is the calculation's, and may not hold in real contacts. The 25 electron barriers that were calculated at 0.6 eV or less, with 1.5 eV or more for holes, were 0.5 eV too low on average. About a fifth of the library was added after this comparison: most of its magnets, ordered alloys and semimetals, every crystal of over 24 atoms, and those with Pr, Nd or a noble gas. Eleven electron barriers with those metals, seven of them Cr's, were then 0.77 eV off, or 0.43 without Cr on BN, which was 2.2 eV too low. Three more were stopped unfinished.", "properties": {"electron barrier": {"bar": "missed, with an error in a change of substrate of 0.63 eV, against a bar of 0.40 and 1.31 for predicting no change", "least_change_taken_as_resolved": "0.65 eV"}, "hole barrier": {"bar": "missed, with an error in a change of substrate of 0.80 eV, against a bar of 0.40 and 1.71 for predicting no change", "least_change_taken_as_resolved": "0.8 eV"}}, "failed": {"a barrier's change between two metals on one substrate": "an error of 0.44 eV, against a bar of 0.40 and 0.38 for predicting no change", "work of separation": "an error in a change of 1.04 J/m², against a bar of 0.45 and 0.54 for predicting no change"}}, "known_limit": "Against measurements of liquid metals on crystals with a gap, this method's works of separation did worse than predicting no change. They are those of ideal, clean faces, and can be many times the measured ones, above all on diamond, SiC and nitrides. Our DFT code often warns that a k-mesh, which is shifted off Γ, lacks the crystal's symmetry. For 107 bulk crystals with that warning, the HSE06 gaps were within 0.1 eV of VASP's. Its effect on the slabs is untested.", "warnings": ["VN is taken to have no magnetic order, and so has no spin here, whether or not r²SCAN would give it a moment.", "Nothing tests how far the two crystals would react in time, or whether this interface could be grown. Other faces, endings or oxygen contents can give very different values."], "substrate": {"formula": "Sr3Sn2O7", "space_group": "Cmcm", "lattice_lengths_A": [20.533, 5.791, 5.709], "face": "(100)", "cells_in_the_ending": 1, "outer_planes_before_relaxing": "Sr₂O₂, Sn₂O₂ at 1.9 Å, O₂ at 2.3 Å", "on_the_relaxed_bare_face": "each element's outermost atom lies at a depth of 0.0 Å for O, 0.2 Å for Sr and 2.0 Å for Sn", "hse06_gap_eV": 4.13, "r2scan_rvv10_gap_without_spin_orbit_coupling_eV": 3.16, "spin_orbit_coupling_included": true, "bare_ionisation_energy_eV": 5.35, "bare_electron_affinity_eV": 1.22}, "film": {"formula": "VN", "space_group": "Fm-3m", "lattice_lengths_A": [4.099, 4.099, 4.099], "face": "(100)", "cells_in_the_ending": 1, "outer_planes_before_relaxing": "VN, VN at 2.0 Å", "on_the_relaxed_bare_face": "each element's outermost atom lies at a depth of 0.0 Å for N and 0.3 Å for V", "note": "The lattice lengths are the unstrained crystal's, and the bare levels the strained film's.", "bare_work_function_eV": 3.79}, "fit": "4 cells of VN(100) on 1 of Sr₃Sn₂O₇(100), with [01-1] along [001], in 33.1 Å² and 96 atoms; the film is strained by −0.1% and −1.5% in the plane and +0.7% along its normal", "values": {"electron_barrier_eV": 0.37, "hole_barrier_eV": 3.76, "work_of_separation_J_per_m2": 0.89, "shortest_distance_across_A": 2.3, "interface_dipole_eV": 2.2}, "standard_errors": {}, "definitions": {"electron_barrier_eV": "The substrate's conduction edge less the Fermi level.", "hole_barrier_eV": "The Fermi level less the substrate's valence edge.", "work_of_separation_J_per_m2": "The energy to part the interface into two relaxed slabs, with the film still strained.", "shortest_distance_across_A": "The shortest distance between an atom of the substrate and one of the film.", "interface_dipole_eV": "How far joining raises the film's levels against the substrate's, from where a common vacuum level puts them."}, "search": ["the learned potential PET-MAD, with D3's dispersion, relaxed 32 placings, and has a work of separation of 1.22 J/m² for this one", "Sr₃Sn₂O₇ ends, before relaxing and in one cell of its face, in Sr₂O₂, Sn₂O₂ at 1.9 Å, O₂ at 2.3 Å", "VN ends, before relaxing and in one cell of its face, in VN, VN at 2.0 Å"], "other_endings": [], "bonding": "shortest distance across 2.30 Å (V–O, the film's atom first); contacts within 1.17 times their covalent radii and 0.7 Å of both atoms' shortest: V–O 6.0 per nm² at 2.30–2.31 Å, V–Sr 6.0 per nm² at 2.88 Å, N–Sr 12.1 per nm² at 2.91–3.06 Å", "structure": {"cell_A": [[5.709, 0.0, 0.0], [0.0, 5.791, 0.0], [0.0, 0.0, 44.8]], "symbols": "O O Sr Sr O O Sn Sn O O Sr Sr O O O O Sn Sn O O Sr Sr O O O O Sr Sr O O Sn Sn O O Sr Sr O O O O Sn Sn O O Sr Sr O O V N V N V N V N V N V N V N V N V N V N V N V N V N V N V N V N V N V N V N V N V N V N V N V N", "substrate_atoms": 48, "positions_from_the_learned_potential_A": [[1.44, 1.78, 6.94], [4.27, 4.01, 6.94], [1.43, 4.23, 7.16], [4.27, 1.55, 7.16], [2.85, 5.78, 8.7], [5.7, 0.0, 8.68], [1.43, 1.44, 8.94], [4.28, 4.35, 8.94], [2.86, 2.89, 9.26], [0.01, 2.9, 9.25], [4.28, 1.47, 10.97], [1.43, 4.32, 10.97], [4.28, 4.74, 10.96], [1.42, 1.05, 10.96], [2.85, 2.9, 12.68], [0.0, 2.9, 12.68], [4.28, 4.35, 12.97], [1.43, 1.44, 12.97], [2.85, 0.0, 13.22], [0.0, 0.0, 13.22], [4.28, 1.51, 14.79], [1.43, 4.28, 14.79], [4.28, 4.03, 15.0], [1.43, 1.76, 15.0], [1.43, 4.65, 17.17], [4.28, 1.14, 17.17], [1.43, 1.39, 17.38], [4.28, 4.41, 17.38], [2.85, 2.9, 18.96], [0.0, 2.9, 18.96], [1.43, 4.34, 19.2], [4.28, 1.45, 19.2], [2.85, 0.0, 19.49], [0.0, 0.0, 19.49], [4.32, 4.35, 21.16], [1.46, 1.44, 21.16], [4.25, 1.81, 21.24], [1.39, 3.98, 21.24], [2.99, 5.64, 23.03], [0.13, 0.15, 23.04], [4.25, 1.47, 23.24], [1.4, 4.32, 23.25], [2.68, 2.74, 23.47], [5.54, 3.05, 23.48], [4.1, 4.44, 24.98], [1.25, 1.37, 24.97], [4.41, 1.19, 25.31], [1.57, 4.59, 25.31], [3.29, 2.8, 37.6], [4.73, 4.25, 37.86], [1.87, 4.25, 35.8], [3.3, 2.8, 35.68], [3.29, 2.8, 33.64], [1.87, 4.25, 33.64], [1.78, 4.34, 31.65], [3.12, 2.8, 31.56], [3.14, 2.79, 29.42], [1.79, 4.32, 29.5], [1.56, 4.3, 27.36], [3.12, 2.91, 27.31], [0.44, 2.8, 37.6], [1.87, 4.25, 37.86], [4.72, 4.25, 35.8], [0.44, 2.8, 35.68], [0.44, 2.8, 33.64], [4.72, 4.25, 33.64], [4.44, 4.27, 31.73], [0.31, 2.91, 31.56], [0.36, 2.91, 29.42], [4.56, 4.28, 29.64], [4.63, 4.25, 27.77], [0.28, 2.82, 27.31], [3.29, 5.7, 37.6], [4.73, 1.36, 37.86], [1.87, 1.35, 35.8], [3.3, 5.7, 35.68], [3.29, 5.7, 33.64], [1.87, 1.36, 33.64], [1.59, 1.38, 31.73], [3.17, 0.01, 31.58], [3.26, 0.07, 29.46], [1.71, 1.36, 29.64], [1.78, 1.45, 27.77], [3.14, 5.74, 27.47], [0.44, 5.7, 37.6], [1.87, 1.36, 37.86], [4.72, 1.35, 35.8], [0.44, 5.7, 35.68], [0.44, 5.7, 33.64], [4.72, 1.36, 33.64], [4.64, 1.45, 31.66], [0.27, 5.7, 31.58], [0.33, 5.62, 29.47], [4.65, 1.43, 29.5], [4.43, 1.45, 27.36], [0.27, 5.78, 27.47]], "relaxed_positions_A": [[1.44, 1.78, 6.94], [4.27, 4.01, 6.94], [1.43, 4.23, 7.16], [4.27, 1.55, 7.16], [2.85, 5.78, 8.7], [5.7, 0.0, 8.68], [1.43, 1.44, 8.94], [4.28, 4.35, 8.94], [2.86, 2.89, 9.26], [0.01, 2.9, 9.25], [4.28, 1.47, 10.97], [1.43, 4.32, 10.97], [4.28, 4.74, 10.96], [1.42, 1.05, 10.96], [2.85, 2.9, 12.68], [0.0, 2.9, 12.68], [4.28, 4.35, 12.97], [1.43, 1.44, 12.97], [2.85, 0.0, 13.22], [0.0, 0.0, 13.22], [4.28, 1.51, 14.79], [1.43, 4.28, 14.79], [4.28, 4.03, 15.0], [1.43, 1.76, 15.0], [1.43, 4.65, 17.17], [4.28, 1.14, 17.17], [1.43, 1.39, 17.38], [4.28, 4.41, 17.38], [2.85, 2.9, 18.96], [0.0, 2.9, 18.96], [1.43, 4.34, 19.2], [4.28, 1.45, 19.2], [2.85, 0.0, 19.49], [0.0, 0.0, 19.49], [4.33, 4.35, 21.2], [1.48, 1.44, 21.2], [4.23, 1.81, 21.22], [1.38, 3.98, 21.22], [3.0, 5.61, 22.98], [0.14, 0.18, 22.98], [4.24, 1.46, 23.25], [1.38, 4.33, 23.25], [2.61, 2.68, 23.42], [5.46, 3.11, 23.42], [4.07, 4.44, 25.01], [1.21, 1.36, 25.01], [4.39, 1.17, 25.27], [1.53, 4.61, 25.27], [3.14, 2.88, 37.72], [4.57, 4.33, 37.98], [1.71, 4.32, 35.92], [3.14, 2.87, 35.8], [3.14, 2.88, 33.76], [1.71, 4.32, 33.76], [1.71, 4.34, 31.76], [3.14, 2.88, 31.66], [3.15, 2.86, 29.47], [1.73, 4.31, 29.59], [1.61, 4.2, 27.54], [3.11, 2.93, 27.34], [0.29, 2.88, 37.72], [1.72, 4.33, 37.98], [4.57, 4.32, 35.92], [0.29, 2.87, 35.8], [0.29, 2.88, 33.76], [4.57, 4.32, 33.76], [4.56, 4.27, 31.81], [0.28, 2.87, 31.66], [0.29, 2.89, 29.47], [4.56, 4.31, 29.71], [4.61, 4.32, 27.84], [0.26, 2.82, 27.34], [3.14, 5.77, 37.72], [4.57, 1.43, 37.98], [1.71, 1.42, 35.92], [3.14, 5.77, 35.8], [3.14, 5.77, 33.76], [1.71, 1.43, 33.76], [1.71, 1.49, 31.82], [3.14, -0.02, 31.7], [3.14, -0.01, 29.62], [1.7, 1.45, 29.71], [1.76, 1.41, 27.84], [3.15, 5.76, 27.59], [0.29, 5.77, 37.72], [1.72, 1.43, 37.98], [4.57, 1.42, 35.92], [0.29, 5.77, 35.8], [0.29, 5.77, 33.76], [4.57, 1.43, 33.76], [4.56, 1.41, 31.76], [0.28, 5.77, 31.7], [0.3, 5.76, 29.62], [4.58, 1.43, 29.59], [4.47, 1.56, 27.54], [0.29, 5.78, 27.59]], "largest_force_eV_per_A": 0.063}, "run_times": ["structure search with the learned potential PET-MAD and D3 (96 atoms): 177 s on 16 vCPUs (AMD EPYC).", "r²SCAN+rVV10 potentials and edges of a bulk crystal in our DFT code (24 atoms): 11 s on 16 vCPUs (AMD EPYC).", "HSE06 band edges of a bulk crystal in our DFT code (24 atoms): 8 s on 60 vCPUs (AMD EPYC).", "r²SCAN+rVV10 relaxation of a slab in our DFT code, 4 runs (48 to 96 atoms): 53 to 1,039 s each on 16 vCPUs (AMD EPYC, Intel Xeon).", "r²SCAN+rVV10 single point of a slab in our DFT code, 3 runs (48 to 96 atoms): 30 to 226 s each on 16 vCPUs (AMD EPYC)."]}